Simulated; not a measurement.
{"series": "Selective deposition: Ru(tmm)(CO)₃ [tricarbonyl(trimethylenemethane)ruthenium] on a layer of HCOOH [formic acid] on each surface", "what_changes": "the surface", "about": "These values are gathered from the members' own records, and the series may have further members that aren't given here. A pair of members is compared in the methods that have both. The methods disagree on it if two put it in opposite orders, each by more than any stated margin, and it's otherwise too close to tell if one is within that margin. Signs are counted likewise. A percentage is null where the mean size is within the margin. Agreement between methods doesn't show that they're right.", "quantities": [{"quantity": "the whole precursor's adsorption energy on the full layer, in eV", "methods_and_checks": ["Plane-wave PAW DFT on slabs in the DFT code. Learned potentials proposed the structures, r²SCAN+rVV10 converged them, and any other method is a single point on those. Energies have no zero-point terms. Each member has the fastest of its searched reactions, by transition-state theory at 250 °C and 10 Pa, so the sort can change along the series. A product can fall back until its by-product leaves, or until a further step uses it up, which is assumed to take a second. An H atom that splits off an arriving molecule on a metal is assumed not to return. The layer is one packing in a small periodic cell, on an ideal slab, and a missing molecule repeats in every cell. A real layer has a range of gaps, and boundaries and dirt, and can spread aside to make room. A co-reactant can also change it, as by hydrolysing a silane's remaining ligands. So these numbers don't say whether a real film grows. No barrier in a layer has been checked against a measurement. Forty cases on layers were searched again, from another seed and with twice the effort. In r²SCAN+rVV10, 76 bound states moved by 0.06 eV on average (5% of the binding), and three were lower by 0.2 to 0.9 eV. 126 reactions' tops moved by 0.15 eV (13% of their mean distance from the gas's level): 12 were lower by 0.2 to 1.3 eV, and 14 higher by 0.2 to 1.0. So the fastest rate at 250 °C moved over a hundredfold on 17 of 75 faces. Both searches share their potentials and their rules for sites, and can miss the same path. These are calculated steps on ideal slabs, and no forecast of whether or where a film grows, even where the methods agree. A rule that we built on such steps called 22 of 50 published cases of selective deposition rightly (44%), where always saying “no selectivity” gets 25."], "members": [{"member": "amorphous SiO₂ with 4.1 OH per nm²", "r²SCAN+rVV10": -0.54, "rev-vdW-DF2": -0.47, "optB88-vdW": -0.69, "HSE06-D3(BJ)": -0.59, "ωB97M-V": -0.57}, {"member": "amorphous Si₃N₄ with 4.3 NH₂ and 4.3 NH per nm²", "r²SCAN+rVV10": -0.63, "rev-vdW-DF2": -0.54, "HSE06-D3(BJ)": -0.65, "ωB97M-V": -0.67}, {"member": "bare Cu(111)", "r²SCAN+rVV10": -0.55, "rev-vdW-DF2": -0.44, "optB88-vdW": -0.62}, {"member": "methylated amorphous SiO₂ (a model of SiOCH), with 2.8 Si–CH₃ and 1.4 OH per nm²", "r²SCAN+rVV10": -0.52, "rev-vdW-DF2": -0.42, "optB88-vdW": -0.66, "HSE06-D3(BJ)": -0.57, "ωB97M-V": -0.56}]}, {"quantity": "the energy of the fastest reaction's top on the full layer, from the reactants, in eV"}, {"quantity": "the whole precursor's adsorption energy on the layer with one molecule missing, in eV", "methods_and_checks": ["Plane-wave PAW DFT on slabs in the DFT code. Learned potentials proposed the structures, r²SCAN+rVV10 converged them, and any other method is a single point on those. Energies have no zero-point terms. Each member has the fastest of its searched reactions, by transition-state theory at 250 °C and 10 Pa, so the sort can change along the series. A product can fall back until its by-product leaves, or until a further step uses it up, which is assumed to take a second. An H atom that splits off an arriving molecule on a metal is assumed not to return. The layer is one packing in a small periodic cell, on an ideal slab, and a missing molecule repeats in every cell. A real layer has a range of gaps, and boundaries and dirt, and can spread aside to make room. A co-reactant can also change it, as by hydrolysing a silane's remaining ligands. So these numbers don't say whether a real film grows. No barrier in a layer has been checked against a measurement. Forty cases on layers were searched again, from another seed and with twice the effort. In r²SCAN+rVV10, 76 bound states moved by 0.06 eV on average (5% of the binding), and three were lower by 0.2 to 0.9 eV. 126 reactions' tops moved by 0.15 eV (13% of their mean distance from the gas's level): 12 were lower by 0.2 to 1.3 eV, and 14 higher by 0.2 to 1.0. So the fastest rate at 250 °C moved over a hundredfold on 17 of 75 faces. Both searches share their potentials and their rules for sites, and can miss the same path. These are calculated steps on ideal slabs, and no forecast of whether or where a film grows, even where the methods agree. A rule that we built on such steps called 22 of 50 published cases of selective deposition rightly (44%), where always saying “no selectivity” gets 25."], "members": [{"member": "amorphous SiO₂ with 4.1 OH per nm²", "r²SCAN+rVV10": -0.6, "rev-vdW-DF2": -0.46, "optB88-vdW": -0.74, "HSE06-D3(BJ)": -0.59, "ωB97M-V": -0.63}, {"member": "amorphous Si₃N₄ with 4.3 NH₂ and 4.3 NH per nm²", "r²SCAN+rVV10": -0.66, "rev-vdW-DF2": -0.53, "HSE06-D3(BJ)": -0.66, "ωB97M-V": -0.68}, {"member": "bare Cu(111)", "rev-vdW-DF2": -0.64, "optB88-vdW": -0.89}, {"member": "methylated amorphous SiO₂ (a model of SiOCH), with 2.8 Si–CH₃ and 1.4 OH per nm²", "r²SCAN+rVV10": -0.54, "rev-vdW-DF2": -0.45, "optB88-vdW": -0.67, "HSE06-D3(BJ)": -0.59, "ωB97M-V": -0.57}]}, {"quantity": "the energy of the fastest reaction's top on the layer with one molecule missing, from the reactants, in eV"}]}